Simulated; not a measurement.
{"series": "Adsorption of compounds of Mo on hydroxylated hexagonal La₂O₃(0001), with 10.0 OH per nm²", "what_changes": "the ligands", "about": "These values are gathered from the members' own records, and the series may have further members that aren't given here. A pair of members is compared in the methods that have both. The methods disagree on it if two put it in opposite orders, each by more than any stated margin, and it's otherwise too close to tell if one is within that margin. Signs are counted likewise. A percentage is null where the mean size is within the margin. Agreement between methods doesn't show that they're right.", "quantities": [{"quantity": "adsorption energy, in eV", "methods_and_checks": ["Plane-wave PAW DFT, with one adsorbate in a periodic slab's cell. A learned potential proposed the poses, r²SCAN+rVV10 relaxed the best, and the other functionals took its lowest structure, which they relaxed again on metals and left as it was elsewhere, so another form may be lower in them. Each value is for the lowest structure found in which the adsorbate stays whole, counted from the clean slab and the free adsorbate, and is negative for binding. A member that reacted in every start, or in effect in its lowest structure, is missing. Reactions weren't searched for and no barrier was calculated, so a member with no remark on a lower product may be only metastable too. Members can also differ in their cell, as each one's coverage shows, and unlike surfaces in their slab's thickness and in how fully they're ended."], "members": [{"member": "MoO2Cl2", "note": "0.8 per nm²; Mo bonded to the surface's O at 1.86 Å, hydrogen-bonded, with 1 Mo–Cl bond much stretched, with 1 O–H bond of the slab opened; counted from a metastable form of the clean slab; its class is unchecked against measurements; its own record has a doubt", "r²SCAN+rVV10": -3.17, "rev-vdW-DF2": -2.77, "RPBE-D3": -2.54, "HSE06-D3": -3.3, "ωB97M-V": -3.07}, {"member": "MoCl5", "note": "0.8 per nm²; Mo bonded to the surface's O at 1.75 Å, hydrogen-bonded, with 1 La–O and 1 O–H bonds of the slab opened; counted from a metastable form of the clean slab; its class is unchecked against measurements", "r²SCAN+rVV10": -4.52, "rev-vdW-DF2": -3.99, "RPBE-D3": -4.02, "HSE06-D3": -4.86, "ωB97M-V": -4.77}, {"member": "MoF6", "note": "0.8 per nm²; Mo bonded to the surface's O at 1.75 Å, hydrogen-bonded, with 1 O–H bond of the slab opened; counted from a metastable form of the clean slab; its class is unchecked against measurements", "r²SCAN+rVV10": -3.59, "rev-vdW-DF2": -3.1, "RPBE-D3": -2.85, "HSE06-D3": -3.62, "ωB97M-V": -3.54}, {"member": "Mo(CO)6", "note": "0.8 per nm²; O bonded to the surface's La at 2.53 Å, hydrogen-bonded, with 2 La–O and 1 O–H bonds of the slab opened; counted from a metastable form of the clean slab; its class is unchecked against measurements", "r²SCAN+rVV10": -1.45, "rev-vdW-DF2": -1.21, "RPBE-D3": -1.1, "HSE06-D3": -1.71, "ωB97M-V": -1.13}], "agreement": {"margin": 0.05, "all methods": {"on_each_member's_sign": {"agree": 4, "disagree": 0}, "on_each_pair's_order": {"agree": 6, "disagree": 0}}, "rev-vdW-DF2 against r²SCAN+rVV10": {"on_each_member's_sign": {"agree": 4, "disagree": 0}, "on_each_pair's_order": {"agree": 6, "disagree": 0}, "mean_difference": 0.415, "mean_absolute_difference_as_percent_of_the_mean_size": 13.0, "mean_absolute_difference_in_changes_between_members_as_percent_of_their_mean_size": 10.0}, "RPBE-D3 against r²SCAN+rVV10": {"on_each_member's_sign": {"agree": 4, "disagree": 0}, "on_each_pair's_order": {"agree": 6, "disagree": 0}, "mean_difference": 0.555, "mean_absolute_difference_as_percent_of_the_mean_size": 17.4, "mean_absolute_difference_in_changes_between_members_as_percent_of_their_mean_size": 13.5}, "HSE06-D3 against r²SCAN+rVV10": {"on_each_member's_sign": {"agree": 4, "disagree": 0}, "on_each_pair's_order": {"agree": 6, "disagree": 0}, "mean_difference": -0.19, "mean_absolute_difference_as_percent_of_the_mean_size": 6.0, "mean_absolute_difference_in_changes_between_members_as_percent_of_their_mean_size": 11.0}, "ωB97M-V against r²SCAN+rVV10": {"on_each_member's_sign": {"agree": 4, "disagree": 0}, "on_each_pair's_order": {"agree": 6, "disagree": 0}, "mean_difference": 0.055, "mean_absolute_difference_as_percent_of_the_mean_size": 5.7, "mean_absolute_difference_in_changes_between_members_as_percent_of_their_mean_size": 18.3}}}]}